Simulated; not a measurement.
{"series": "Adsorption of the dimethylaminosilanes on bare NiSi(010), in the setting Pnma, whose b is the shortest axis", "what_changes": "the number of amino groups", "about": "These values are gathered from the members' own records, and the series may have further members that aren't given here. A pair of members is compared in the methods that have both. The methods disagree on it if two put it in opposite orders, each by more than any stated margin, and it's otherwise too close to tell if one is within that margin. Signs are counted likewise. A percentage is null where the mean size is within the margin. Agreement between methods doesn't show that they're right.", "quantities": [{"quantity": "adsorption energy, in eV", "methods_and_checks": ["Plane-wave PAW DFT, with one adsorbate in a periodic slab's cell. A learned potential proposed the poses, r²SCAN+rVV10 relaxed the best, and the other functionals took its lowest structure, which they relaxed again on metals and left as it was elsewhere, so another form may be lower in them. Each value is for the lowest structure found in which the adsorbate stays whole, counted from the clean slab and the free adsorbate, and is negative for binding. A member that reacted in every start, or in effect in its lowest structure, is missing. Reactions weren't searched for and no barrier was calculated, so a member with no remark on a lower product may be only metastable too. Members can also differ in their cell, as each one's coverage shows, and unlike surfaces in their slab's thickness and in how fully they're ended."], "members": [{"member": "SiH4", "note": "0.9 per nm²; Si bonded to the surface's Ni at 2.32 Å; counted from a metastable form of the clean slab; the search also met a lower product of a reaction, at -1.75 eV in r²SCAN+rVV10; its class is unchecked against measurements", "r²SCAN+rVV10": -0.95, "rev-vdW-DF2": -0.8, "vdW-DF2": 0.09, "RPBE": -0.2}, {"member": "SiH3(NMe2)", "note": "0.9 per nm²; Si bonded to the surface's Ni at 2.21 Å; counted from a metastable form of the clean slab; its class is unchecked against measurements; its own record has a doubt", "r²SCAN+rVV10": -2.26, "rev-vdW-DF2": -1.91, "vdW-DF2": -0.37}, {"member": "SiH2(NMe2)2", "note": "0.9 per nm²; Si bonded to the surface's Ni at 2.22 Å; counted from a metastable form of the clean slab; its class is unchecked against measurements; its own record has a doubt", "r²SCAN+rVV10": -2.47, "rev-vdW-DF2": -2.11, "vdW-DF2": -0.58}, {"member": "SiH(NMe2)3", "note": "0.9 per nm²; Si bonded to the surface's Ni at 2.29 Å; counted from a metastable form of the clean slab; the search also met a lower product of a reaction, at -2.07 eV in r²SCAN+rVV10; its class is unchecked against measurements; its own record has a doubt", "r²SCAN+rVV10": -1.95, "rev-vdW-DF2": -1.61, "vdW-DF2": -0.71}], "agreement": {"margin": 0.05, "all methods": {"on_each_member's_sign": {"agree": 3, "disagree": 1}, "on_each_pair's_order": {"agree": 4, "disagree": 2}}, "rev-vdW-DF2 against r²SCAN+rVV10": {"on_each_member's_sign": {"agree": 4, "disagree": 0}, "on_each_pair's_order": {"agree": 6, "disagree": 0}, "mean_difference": 0.3, "mean_absolute_difference_as_percent_of_the_mean_size": 15.7, "mean_absolute_difference_in_changes_between_members_as_percent_of_their_mean_size": 13.1}, "vdW-DF2 against r²SCAN+rVV10": {"on_each_member's_sign": {"agree": 3, "disagree": 1}, "on_each_pair's_order": {"agree": 4, "disagree": 2}, "mean_difference": 1.51, "mean_absolute_difference_as_percent_of_the_mean_size": 79.4, "mean_absolute_difference_in_changes_between_members_as_percent_of_their_mean_size": 65.7}}}]}